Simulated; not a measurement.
{"series": "Adsorption of compounds of Al on α-cristobalite SiO₂(101) with 2.4 OSiMe₃ and 2.4 OH per nm²", "what_changes": "the ligands", "about": "These values are gathered from the members' own records, and the series may have further members that aren't given here. A pair of members is compared in the methods that have both. The methods disagree on it if two put it in opposite orders, each by more than any stated margin, and it's otherwise too close to tell if one is within that margin. Signs are counted likewise. A percentage is null where the mean size is within the margin. Agreement between methods doesn't show that they're right.", "quantities": [{"quantity": "adsorption energy, in eV", "methods_and_checks": ["Plane-wave PAW DFT, with one adsorbate in a periodic slab's cell. A learned potential proposed the poses, r²SCAN+rVV10 relaxed the best, and the other functionals took its lowest structure, which they relaxed again on metals and left as it was elsewhere, so another form may be lower in them. Each value is for the lowest structure found in which the adsorbate stays whole, counted from the clean slab and the free adsorbate, and is negative for binding. A member that reacted in every start, or in effect in its lowest structure, is missing. Reactions weren't searched for and no barrier was calculated, so a member with no remark on a lower product may be only metastable too. Members can also differ in their cell, as each one's coverage shows, and unlike surfaces in their slab's thickness and in how fully they're ended."], "members": [{"member": "AlCl3", "note": "0.6 per nm²; Al bonded to the surface's O at 1.89 Å, hydrogen-bonded, reaching below the outermost atoms; counted from the monomer, though its vapour can be largely dimers; its class is unchecked against measurements; its own record has a doubt", "r²SCAN+rVV10": -1.59, "rev-vdW-DF2": -1.35, "RPBE-D3": -1.19, "HSE06-D3": -1.65, "ωB97M-V": -1.68}, {"member": "AlMeCl2", "note": "0.6 per nm²; Al bonded to the surface's O at 1.92 Å, hydrogen-bonded, reaching below the outermost atoms; counted from the monomer, though its vapour can be largely dimers; its class is unchecked against measurements; its own record has a doubt", "r²SCAN+rVV10": -1.42, "rev-vdW-DF2": -1.19, "RPBE-D3": -1.04, "HSE06-D3": -1.46, "ωB97M-V": -1.5}, {"member": "AlHMe2", "note": "0.6 per nm²; Al bonded to the surface's O at 1.99 Å, reaching below the outermost atoms; counted from the monomer, though its vapour can be largely dimers; its class is unchecked against measurements; its own record has a doubt", "r²SCAN+rVV10": -1.15, "rev-vdW-DF2": -0.99, "RPBE-D3": -0.88, "HSE06-D3": -1.17, "ωB97M-V": -1.18}, {"member": "AlMe2Cl", "note": "0.6 per nm²; Al bonded to the surface's O at 1.96 Å, reaching below the outermost atoms; counted from the monomer, though its vapour can be largely dimers; its class is unchecked against measurements; its own record has a doubt", "r²SCAN+rVV10": -1.22, "rev-vdW-DF2": -0.99, "RPBE-D3": -0.86, "HSE06-D3": -1.22, "ωB97M-V": -1.3}, {"member": "AlMe3", "note": "0.6 per nm²; Al bonded to the surface's O at 2.01 Å, reaching below the outermost atoms; counted from the monomer, though its vapour can be largely dimers; its class is unchecked against measurements; its own record has a doubt", "r²SCAN+rVV10": -0.98, "rev-vdW-DF2": -0.76, "RPBE-D3": -0.66, "HSE06-D3": -0.97, "ωB97M-V": -1.05}, {"member": "AlMe2(OiPr)", "note": "0.6 per nm²; Al bonded to the surface's O at 2.01 Å, reaching below the outermost atoms; counted from the monomer, though its vapour can be largely dimers; its class is unchecked against measurements; its own record has a doubt", "r²SCAN+rVV10": -1.14, "rev-vdW-DF2": -0.86, "RPBE-D3": -0.75, "HSE06-D3": -1.12, "ωB97M-V": -1.25}, {"member": "AlEt3", "note": "0.6 per nm²; Al bonded to the surface's O at 2.00 Å, reaching below the outermost atoms; counted from the monomer, though its vapour can be largely dimers; its class is unchecked against measurements; its own record has a doubt", "r²SCAN+rVV10": -1.06, "rev-vdW-DF2": -0.82, "RPBE-D3": -0.72, "HSE06-D3": -1.05, "ωB97M-V": -1.19}, {"member": "Al(NMe2)3", "note": "0.6 per nm²; hydrogen-bonded, reaching below the outermost atoms; counted from the monomer, though its vapour can be largely dimers; its class is unchecked against measurements; its own record has a doubt", "r²SCAN+rVV10": -0.93, "rev-vdW-DF2": -0.79, "RPBE-D3": -0.8, "HSE06-D3": -0.91, "ωB97M-V": -1.04}], "agreement": {"margin": 0.05, "all methods": {"on_each_member's_sign": {"agree": 8, "disagree": 0}, "on_each_pair's_order": {"agree": 20, "disagree": 3, "too_close_to_tell": 5}}, "rev-vdW-DF2 against r²SCAN+rVV10": {"on_each_member's_sign": {"agree": 8, "disagree": 0}, "on_each_pair's_order": {"agree": 23, "disagree": 0, "too_close_to_tell": 5}, "mean_difference": 0.217, "mean_absolute_difference_as_percent_of_the_mean_size": 18.3, "mean_absolute_difference_in_changes_between_members_as_percent_of_their_mean_size": 19.7}, "RPBE-D3 against r²SCAN+rVV10": {"on_each_member's_sign": {"agree": 8, "disagree": 0}, "on_each_pair's_order": {"agree": 22, "disagree": 1, "too_close_to_tell": 5}, "mean_difference": 0.324, "mean_absolute_difference_as_percent_of_the_mean_size": 27.3, "mean_absolute_difference_in_changes_between_members_as_percent_of_their_mean_size": 36.8}, "HSE06-D3 against r²SCAN+rVV10": {"on_each_member's_sign": {"agree": 8, "disagree": 0}, "on_each_pair's_order": {"agree": 25, "disagree": 0, "too_close_to_tell": 3}, "mean_difference": -0.0075, "mean_absolute_difference_as_percent_of_the_mean_size": 1.9, "mean_absolute_difference_in_changes_between_members_as_percent_of_their_mean_size": 13.1}, "ωB97M-V against r²SCAN+rVV10": {"on_each_member's_sign": {"agree": 8, "disagree": 0}, "on_each_pair's_order": {"agree": 24, "disagree": 0, "too_close_to_tell": 4}, "mean_difference": -0.0875, "mean_absolute_difference_as_percent_of_the_mean_size": 7.4, "mean_absolute_difference_in_changes_between_members_as_percent_of_their_mean_size": 13.7}}}]}